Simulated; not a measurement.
{"series": "Light impurities in ZrC, at Zr vacancies", "what_changes": "the guest", "about": "These values are gathered from the members' own records, and the series may have further members that aren't given here. A pair of members is compared in the methods that have both. The methods disagree on it if two put it in opposite orders, each by more than any stated margin, and it's otherwise too close to tell if one is within that margin. Signs are counted likewise. A percentage is null where the mean size is within the margin. Agreement between methods doesn't show that they're right.", "quantities": [{"quantity": "the static solution energy from the guest's element, with the removed atom going to its own pure element, in eV", "methods_and_checks": ["Calculated in VASP, in an ideal crystal, at r²SCAN's structures, which began from learned potentials' searches. The other methods are single points. We found no sound measurement for this sort of guest and host, so these values are unchecked."], "members": [{"member": "H", "note": "The guest's element is taken as H₂ gas. That vacancy isn't a plain one: when alone a host atom leaves its site, and with the guest a host atom leaves its site.", "r²SCAN": 6.9, "r²SCAN+rVV10": 7.14, "PBEsol": 6.6, "RPBE": 6.18}, {"member": "B", "note": "The guest's element is taken as α-rhombohedral B. That vacancy isn't a plain one: when alone a host atom leaves its site, and with the guest a host atom leaves its site.", "r²SCAN": 6.6, "r²SCAN+rVV10": 6.7, "PBEsol": 6.08, "RPBE": 5.9}, {"member": "N", "note": "The guest's element is taken as N₂ gas. In the lowest interstitial at least one of the host's atoms has left its own site, which may take a high barrier. The values assume that such an atom stays near, though it may go off altogether and leave the guest with a vacancy. By the quicker settings, the guest in the undisturbed crystal lies about 1.6 eV higher, and would have a higher solution energy, a stronger binding to vacancies and perhaps a lower barrier, by up to that much. That vacancy isn't a plain one: when alone a host atom leaves its site, and with the guest a host atom leaves its site. Its own record lists a doubt.", "r²SCAN": 5.24, "r²SCAN+rVV10": 5.34, "PBEsol": 5.12, "RPBE": 5.08}, {"member": "O", "note": "The guest's element is taken as O₂ gas. That vacancy isn't a plain one: when alone a host atom leaves its site, and with the guest a host atom leaves its site.", "r²SCAN": 2.31, "r²SCAN+rVV10": 2.43, "PBEsol": 2.35, "RPBE": 2.26}, {"member": "F", "note": "The guest's element is taken as F₂ gas. That vacancy isn't a plain one: when alone a host atom leaves its site, and with the guest a host atom leaves its site.", "r²SCAN": 2.59, "r²SCAN+rVV10": 2.76, "PBEsol": 2.82, "RPBE": 2.51}, {"member": "Cl", "note": "The guest's element is taken as Cl₂ gas. That vacancy isn't a plain one: when alone a host atom leaves its site, and with the guest a host atom leaves its site.", "r²SCAN": 5.77, "r²SCAN+rVV10": 5.78, "PBEsol": 5.97, "RPBE": 5.89}], "agreement": {"margin": 0.03, "all methods": {"on_each_member's_sign": {"agree": 6, "disagree": 0}, "on_each_pair's_order": {"agree": 14, "disagree": 0, "too_close_to_tell": 1}}, "r²SCAN+rVV10 against r²SCAN": {"on_each_member's_sign": {"agree": 6, "disagree": 0}, "on_each_pair's_order": {"agree": 15, "disagree": 0}, "mean_difference": 0.123, "mean_absolute_difference_as_percent_of_the_mean_size": 2.5, "mean_absolute_difference_in_changes_between_members_as_percent_of_their_mean_size": 3.9}, "PBEsol against r²SCAN": {"on_each_member's_sign": {"agree": 6, "disagree": 0}, "on_each_pair's_order": {"agree": 15, "disagree": 0}, "mean_difference": -0.0783, "mean_absolute_difference_as_percent_of_the_mean_size": 4.8, "mean_absolute_difference_in_changes_between_members_as_percent_of_their_mean_size": 15.2}, "RPBE against r²SCAN": {"on_each_member's_sign": {"agree": 6, "disagree": 0}, "on_each_pair's_order": {"agree": 14, "disagree": 0, "too_close_to_tell": 1}, "mean_difference": -0.265, "mean_absolute_difference_as_percent_of_the_mean_size": 6.2, "mean_absolute_difference_in_changes_between_members_as_percent_of_their_mean_size": 17.5}}}, {"quantity": "the static binding energy of an interstitial guest to the vacancy, positive where they attract, in eV", "methods_and_checks": ["Calculated in VASP, in an ideal crystal, at r²SCAN's structures, which began from learned potentials' searches. The other methods are single points. We found no sound measurement for this sort of guest and host, so these values are unchecked."], "members": [{"member": "H", "note": "That vacancy isn't a plain one: when alone a host atom leaves its site, and with the guest a host atom leaves its site.", "r²SCAN": 1.75, "r²SCAN+rVV10": 1.77, "PBEsol": 1.65, "RPBE": 1.63}, {"member": "B", "note": "That vacancy isn't a plain one: when alone a host atom leaves its site, and with the guest a host atom leaves its site.", "r²SCAN": 4.02, "r²SCAN+rVV10": 4.22, "PBEsol": 4.04, "RPBE": 3.54}, {"member": "N", "note": "In the lowest interstitial at least one of the host's atoms has left its own site, which may take a high barrier. The values assume that such an atom stays near, though it may go off altogether and leave the guest with a vacancy. By the quicker settings, the guest in the undisturbed crystal lies about 1.6 eV higher, and would have a higher solution energy, a stronger binding to vacancies and perhaps a lower barrier, by up to that much. That vacancy isn't a plain one: when alone a host atom leaves its site, and with the guest a host atom leaves its site. Its own record lists a doubt.", "r²SCAN": 3.98, "r²SCAN+rVV10": 4.08, "PBEsol": 3.74, "RPBE": 3.6}, {"member": "O", "note": "That vacancy isn't a plain one: when alone a host atom leaves its site, and with the guest a host atom leaves its site.", "r²SCAN": 4.42, "r²SCAN+rVV10": 4.56, "PBEsol": 4.34, "RPBE": 4.06}, {"member": "F", "note": "That vacancy isn't a plain one: when alone a host atom leaves its site, and with the guest a host atom leaves its site.", "r²SCAN": 4.56, "r²SCAN+rVV10": 4.67, "PBEsol": 4.27, "RPBE": 4.16}, {"member": "Cl", "note": "That vacancy isn't a plain one: when alone a host atom leaves its site, and with the guest a host atom leaves its site.", "r²SCAN": 4.95, "r²SCAN+rVV10": 5.14, "PBEsol": 4.61, "RPBE": 4.37}], "agreement": {"margin": 0.03, "all methods": {"on_each_member's_sign": {"agree": 6, "disagree": 0}, "on_each_pair's_order": {"agree": 13, "disagree": 2}}, "r²SCAN+rVV10 against r²SCAN": {"on_each_member's_sign": {"agree": 6, "disagree": 0}, "on_each_pair's_order": {"agree": 15, "disagree": 0}, "mean_difference": 0.127, "mean_absolute_difference_as_percent_of_the_mean_size": 3.2, "mean_absolute_difference_in_changes_between_members_as_percent_of_their_mean_size": 6.6}, "PBEsol against r²SCAN": {"on_each_member's_sign": {"agree": 6, "disagree": 0}, "on_each_pair's_order": {"agree": 14, "disagree": 1}, "mean_difference": -0.172, "mean_absolute_difference_as_percent_of_the_mean_size": 4.5, "mean_absolute_difference_in_changes_between_members_as_percent_of_their_mean_size": 14.2}, "RPBE against r²SCAN": {"on_each_member's_sign": {"agree": 6, "disagree": 0}, "on_each_pair's_order": {"agree": 14, "disagree": 1}, "mean_difference": -0.387, "mean_absolute_difference_as_percent_of_the_mean_size": 9.8, "mean_absolute_difference_in_changes_between_members_as_percent_of_their_mean_size": 14.8}}}]}